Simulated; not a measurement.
{"material": "I-42d CuBSe₂(101) on Pm-3m PbTiO₃(110)", "family": "junctions of semiconductors and insulators", "design": {"substrate": "PbTiO3 Pm-3m", "film": "CuBSe2", "fit": 1}, "method": "One abrupt interface between two stoichiometric slabs in vacuum, at 0 K, with the film strained to the substrate. Indices are on the axes of each space group's standard setting. Each crystal was relaxed beforehand in r²SCAN+rVV10 in VASP. The learned potential PET-MAD ranked its faces and endings, and with D3 chose the arrangement, and but for magnetic metals and some other magnets set the film's thinning and inner displacements and each slab's far face, which DFT holds as they are. r²SCAN+rVV10 in our DFT code (PAW, 480 eV, dipole correction) relaxed up to 6 Å on each side of the interface, and the same atoms of each slab alone, for up to three pairs of endings. The values are those of the pair with the highest work of separation less the cost of its two cuts, which is the potential's less what the bare slabs gain in DFT. That pair's bare substrate is then looked up in a table, made once beforehand, of the slabs that this library's calculations relaxed for the same cut of that face. The lowest in the same cell and on the same k-mesh is taken, unless one on another mesh, or in a smaller cell that tiles this one, is clearly lower. Any with more paired anions is passed over. The table's slab is run as it stands, in this cell and on this k-mesh, and here it's 0.09 J/m² lower than the search's own. So the work of separation, the substrate's bare levels and the dipole are that slab's. The bare film is the search's own, and may not be its lowest. The field that carries the joined cell's band edges to the interface is still fitted with the search's own slab. Band edges are those of the unstrained bulk crystals in HSE06, plus any spin–orbit shift, lined up by the atoms' potentials in each slab's middle, and followed to the interface along any field there. The spin–orbit shifts of PbTiO₃ are HSE06's own, on that build. They're how far the whole zone's edges move, against the mean potential, when the coupling is turned on. The spin–orbit shifts of CuBSe₂ are from r²SCAN in VASP.", "check_against_measurements": {"summary": "The valence offsets were compared with published measurements on 103 pairs, whatever face was measured, and the conduction offsets on 40, many of them derived from measured gaps. They were 0.91 and 0.93 eV off (root mean square). Half of the valence offsets were within 0.38 eV, but 19 missed by over 1 eV, and the worst by 3.9 eV. Sorted afterwards, those with a face that is said to be made neutral by a partly filled plane, or with a warning of a field, did no better than predicting no change, and those with a gap of over 6 eV were about 1.2 eV off. The work and the dipole are unchecked. About a fifth of the library was added after this comparison: most of its magnets, ordered alloys and semimetals, every crystal of over 24 atoms, and those with Pr, Nd or a noble gas.", "properties": {"valence offset": {"bar": "missed, with a mean error in a change of 0.92 eV, against a bar of 0.35 and 1.76 for predicting no change", "least_change_taken_as_resolved": "0.95 eV"}, "conduction offset": {"bar": "missed, with a mean error in a change of 0.70 eV, against a bar of 0.35 and 1.42 for predicting no change", "least_change_taken_as_resolved": "0.95 eV"}}}, "known_limit": "Our DFT code often warns that a k-mesh, which is shifted off Γ, lacks the crystal's symmetry. For 107 bulk crystals with that warning, the HSE06 gaps were within 0.1 eV of VASP's. Its effect on the slabs is untested.", "warnings": ["Nothing tests how far the two crystals would react in time, or whether this interface could be grown. Other faces, endings or oxygen contents can give very different values."], "caution": "Some of these results are doubtful; see the notes after them.", "substrate": {"formula": "PbTiO3", "space_group": "Pm-3m", "lattice_lengths_A": [3.93, 3.93, 3.93], "face": "(110)", "cells_in_the_ending": 1, "outer_planes_before_relaxing": "O, PbTiO at 1.4 Å, O₂ at 2.8 Å (the cut goes through a plane of O₂, and leaves it partly filled, with O)", "on_the_relaxed_bare_face": "each element's outermost atom lies at a depth of 0.0 Å for Pb, 0.3 Å for O and 1.6 Å for Ti", "hse06_gap_eV": 2.69, "r2scan_rvv10_gap_without_spin_orbit_coupling_eV": 1.91, "spin_orbit_coupling_included": true, "bare_ionisation_energy_eV": 6.02, "bare_electron_affinity_eV": 3.33}, "film": {"formula": "CuBSe2", "space_group": "I-42d", "lattice_lengths_A": [5.273, 5.273, 9.643], "face": "(101)", "cells_in_the_ending": 1, "outer_planes_before_relaxing": "Se, B at 0.4 Å, Se at 0.9 Å, B at 1.5 Å", "on_the_relaxed_bare_face": "each element's outermost atom lies at a depth of 0.0 Å for Se, 0.9 Å for B and 2.5 Å for Cu", "note": "The lattice lengths are the unstrained crystal's, and the bare levels the strained film's.", "hse06_gap_eV": 2.34, "r2scan_rvv10_gap_without_spin_orbit_coupling_eV": 1.66, "spin_orbit_coupling_included": true, "bare_ionisation_energy_eV": 5.75, "bare_electron_affinity_eV": 3.41}, "fit": "3 cells of CuBSe₂(101) on 4 of PbTiO₃(110), with [1-3-1] along [1-12], in 87.4 Å² and 236 atoms; the film is strained by +1.1% and −0.6% in the plane and +0.0% along its normal", "values": {"valence_offset_eV": 2.0, "conduction_offset_eV": 1.66, "work_of_separation_J_per_m2": null, "shortest_distance_across_A": 1.31, "interface_dipole_eV": 1.74, "alignment": "staggered (type II), with the lower conduction edge in PbTiO₃ and the higher valence edge in CuBSe₂"}, "standard_errors": {"valence_offset_eV": 0.2, "conduction_offset_eV": 0.2, "interface_dipole_eV": 0.2}, "definitions": {"valence_offset_eV": "The film's valence edge less the substrate's.", "conduction_offset_eV": "The film's conduction edge less the substrate's.", "work_of_separation_J_per_m2": "The energy to part the interface into two relaxed slabs, with the film still strained.", "shortest_distance_across_A": "The shortest distance between an atom of the substrate and one of the film.", "interface_dipole_eV": "How far joining raises the film's levels against the substrate's, from where a common vacuum level puts them.", "standard_errors": "Rough allowances for tied endings, a field in a slab, charge in r²SCAN's bands or a semimetal's gap on the k-mesh. They aren't statistical, and leave out the method's own error."}, "search": ["PbTiO₃ ends, before relaxing and in one cell of its face, in O, PbTiO at 1.4 Å, O₂ at 2.8 Å (the cut goes through a plane of O₂, and leaves it partly filled, with O)", "CuBSe₂ ends, before relaxing and in one cell of its face, in Se, B at 0.4 Å, Se at 0.9 Å, B at 1.5 Å"], "other_endings": ["with CuBSe₂ ending in Cu, Se at 0.6 Å, Cu at 1.2 Å, Se at 1.9 Å, the search's own cells rank 0.13 J/m² behind in the same DFT, and that pair was taken no further"], "bonding": "shortest distance across 1.31 Å (B–O, the film's atom first); contacts within 1.17 times their covalent radii and 0.7 Å of both atoms' shortest: B–O 2.3 per nm² at 1.31–1.37 Å, Se–Pb 2.3 per nm² at 2.84–2.96 Å, Se–Ti 2.3 per nm² at 2.91–2.95 Å", "structure": {"cell_A": [[7.859, 5.557, 0.0], [-7.859, 5.557, 0.0], [0.0, 0.0, 51.2]], "symbols": "O Pb Ti O O O Pb Ti O O O Pb Ti O O O Pb Ti O O O Pb Ti O O O Pb Ti O O O Pb Ti O O O Pb Ti O O O Pb Ti O O O Pb Ti O O O Pb Ti O O O Pb Ti O O O Pb Ti O O O Pb Ti O O O Pb Ti O O O Pb Ti O O O Pb Ti O O O Pb Ti O O O Pb Ti O O O Pb Ti O O O Pb Ti O O O Pb Ti O O O Pb Ti O O O Pb Ti O O O Pb Ti O O O Pb Ti O O O Pb Ti O O O Pb Ti O O Cu Se Cu Se B Se B Se Cu Se Cu Se B Se B Se Cu Se Cu Se B Se B Se Cu Se Cu Se B Se B Se Cu Se Cu Se B Se B Se Cu Se Cu Se B Se B Se Cu Se Cu Se B Se B Se Cu Se Cu Se B Se B Se Cu Se Cu Se B Se B Se Cu Se Cu Se B Se B Se Cu Se Cu Se B Se B Se Cu Se Cu Se B Se B Se", "substrate_atoms": 140, "positions_from_the_learned_potential_A": [[-1.95, 9.39, 6.62], [-3.91, 4.95, 7.08], [-1.95, 8.39, 8.25], [3.94, 2.86, 8.07], [-1.96, 6.78, 9.23], [-1.97, 9.64, 9.53], [3.97, 3.03, 10.95], [-1.88, 5.71, 10.73], [-3.94, 5.51, 10.87], [5.89, 4.17, 12.19], [-1.96, 6.95, 12.19], [-3.93, 5.56, 13.58], [-1.96, 8.34, 13.58], [-3.93, 8.34, 13.58], [-1.96, 6.95, 14.97], [-1.96, 9.73, 14.97], [-3.93, 8.34, 16.36], [-1.96, 5.56, 16.36], [-3.93, 5.56, 16.36], [-1.96, 9.73, 17.75], [-1.96, 6.95, 17.75], [-3.93, 5.56, 19.14], [-1.96, 8.34, 19.14], [-3.93, 8.34, 19.14], [-1.94, 6.93, 20.57], [-1.95, 9.69, 20.55], [3.82, 2.92, 21.9], [-2.02, 5.61, 21.94], [-3.92, 5.48, 21.93], [-1.91, 9.62, 23.32], [-1.96, 6.76, 23.48], [-4.09, 5.49, 25.02], [-2.02, 8.34, 24.52], [-3.92, 8.24, 24.56], [-2.1, 9.12, 26.36], [1.98, 3.83, 6.62], [0.02, 10.51, 7.08], [1.98, 2.84, 8.25], [0.01, 2.86, 8.07], [-5.89, 6.78, 9.23], [1.96, 4.08, 9.53], [0.04, 3.03, 10.95], [-5.81, 5.71, 10.73], [-0.01, 11.07, 10.87], [1.96, 4.17, 12.19], [1.96, 1.39, 12.19], [0.0, 0.0, 13.58], [1.96, 2.78, 13.58], [0.0, 2.78, 13.58], [1.96, 1.39, 14.97], [1.96, 4.17, 14.97], [0.0, 2.78, 16.36], [-5.89, 5.56, 16.36], [0.0, 0.0, 16.36], [1.96, 4.17, 17.75], [-5.89, 6.95, 17.75], [0.0, 0.0, 19.14], [1.96, 2.78, 19.14], [0.0, 2.78, 19.14], [-5.88, 6.95, 20.58], [2.03, 4.2, 20.49], [-0.03, 2.9, 21.92], [-5.92, 5.65, 21.94], [0.03, 10.96, 21.88], [1.94, 3.93, 23.1], [-6.03, 6.72, 23.46], [0.02, 0.29, 24.72], [1.96, 3.0, 24.76], [0.01, 2.64, 24.85], [1.95, 4.46, 25.69], [1.98, 9.39, 6.62], [0.02, 4.95, 7.08], [1.98, 8.39, 8.25], [0.01, 8.41, 8.07], [1.97, 6.78, 9.23], [1.96, 9.64, 9.53], [0.04, 8.59, 10.95], [2.05, 5.71, 10.73], [-0.01, 5.51, 10.87], [-5.89, 4.17, 12.19], [1.96, 6.95, 12.19], [0.0, 5.56, 13.58], [1.96, 8.34, 13.58], [0.0, 8.34, 13.58], [1.96, 6.95, 14.97], [1.96, 9.73, 14.97], [0.0, 8.34, 16.36], [1.96, 5.56, 16.36], [0.0, 5.56, 16.36], [1.96, 9.73, 17.75], [1.96, 6.95, 17.75], [0.0, 5.56, 19.14], [1.96, 8.34, 19.14], [0.0, 8.34, 19.14], [1.99, 6.93, 20.6], [1.98, 9.69, 20.53], [-0.05, 8.51, 21.76], [1.87, 5.57, 21.92], [0.02, 5.48, 21.89], [1.99, 9.58, 23.28], [1.97, 6.66, 23.59], [-0.03, 5.61, 25.06], [1.86, 8.32, 24.52], [0.01, 8.25, 24.68], [2.29, 9.11, 26.22], [-1.95, 3.83, 6.62], [3.95, 4.95, 7.08], [-1.95, 2.84, 8.25], [-3.92, 2.86, 8.07], [5.9, 6.78, 9.23], [-1.97, 4.08, 9.53], [-3.88, 3.03, 10.95], [5.98, 5.71, 10.73], [3.92, 5.51, 10.87], [-1.96, 4.17, 12.19], [5.89, 6.95, 12.19], [3.93, 5.56, 13.58], [-1.96, 2.78, 13.58], [3.93, 8.34, 13.58], [-1.96, 1.39, 14.97], [-1.96, 4.17, 14.97], [3.93, 8.34, 16.36], [5.89, 5.56, 16.36], [3.93, 5.56, 16.36], [-1.96, 4.17, 17.75], [5.89, 6.95, 17.75], [3.93, 5.56, 19.14], [-1.96, 2.78, 19.14], [3.93, 8.34, 19.14], [5.88, 6.93, 20.58], [-1.98, 4.19, 20.46], [-3.92, 2.95, 21.83], [5.87, 5.64, 21.93], [3.97, 5.48, 22.06], [-1.9, 3.94, 23.05], [6.1, 6.72, 23.46], [3.9, 5.67, 24.7], [-2.02, 2.98, 24.64], [4.01, 8.08, 24.55], [-2.12, 4.45, 25.6], [1.94, 3.94, 44.31], [-2.55, 8.35, 44.58], [1.76, 1.51, 43.53], [3.4, 4.97, 42.99], [-3.17, 8.86, 42.68], [-4.29, 7.19, 42.05], [2.02, 5.47, 41.48], [-1.9, 9.44, 41.12], [2.01, 2.06, 40.32], [0.48, 0.35, 39.75], [4.64, 4.2, 39.18], [3.33, 2.38, 38.39], [-3.22, 6.34, 38.02], [6.19, 4.64, 37.44], [2.02, 2.93, 36.87], [0.71, 1.34, 36.5], [4.63, 5.07, 35.71], [3.1, 3.36, 35.13], [-3.22, 7.2, 34.55], [5.95, 5.37, 33.76], [2.02, 3.78, 33.4], [0.95, 2.08, 32.82], [-5.84, 5.92, 32.22], [3.35, 4.35, 31.87], [-3.33, 8.03, 31.1], [-4.84, 6.32, 30.44], [2.24, 4.69, 29.79], [-1.91, 8.3, 29.23], [-6.01, 6.6, 28.64], [3.79, 5.13, 27.99], [-2.57, 9.25, 27.56], [-4.86, 7.23, 27.11], [-0.68, 9.5, 44.31], [2.69, 8.35, 44.58], [-0.86, 7.07, 43.53], [0.78, 10.53, 42.99], [2.07, 8.86, 42.68], [0.95, 7.19, 42.05], [7.26, 5.47, 41.48], [-4.52, 3.88, 41.12], [-0.61, 7.62, 40.32], [-2.14, 5.91, 39.75], [-5.84, 4.2, 39.18], [0.71, 7.93, 38.39], [2.02, 6.34, 38.02], [-4.29, 4.64, 37.44], [-0.6, 8.49, 36.87], [-1.91, 6.9, 36.5], [-5.85, 5.07, 35.71], [0.48, 8.91, 35.13], [2.02, 7.2, 34.55], [-4.53, 5.37, 33.76], [-0.6, 9.34, 33.4], [-1.67, 7.63, 32.82], [-0.59, 5.92, 32.26], [0.72, 9.87, 31.88], [2.06, 8.08, 31.04], [0.54, 6.31, 30.6], [-0.67, 10.17, 30.0], [3.32, 8.41, 29.08], [-0.56, 6.72, 28.93], [0.7, 10.56, 28.15], [1.86, 8.89, 27.51], [0.82, 7.05, 27.5], [-3.3, 3.94, 44.31], [0.07, 2.79, 44.58], [4.38, 7.07, 43.53], [-1.84, 4.97, 42.99], [-0.55, 3.31, 42.68], [-1.67, 1.63, 42.05], [-3.22, 5.47, 41.48], [0.72, 3.88, 41.12], [4.63, 7.62, 40.32], [3.1, 5.91, 39.75], [-0.6, 4.2, 39.18], [-1.91, 2.38, 38.39], [-0.6, 0.79, 38.02], [0.95, 4.64, 37.44], [-3.22, 2.93, 36.87], [3.33, 6.9, 36.5], [-0.61, 5.07, 35.71], [-2.14, 3.36, 35.13], [-0.6, 1.64, 34.55], [0.71, 5.37, 33.76], [-3.22, 3.78, 33.4], [3.57, 7.63, 32.82], [4.66, 5.94, 32.24], [-1.91, 4.35, 31.88], [-0.6, 2.55, 31.05], [5.72, 6.37, 30.52], [-3.3, 4.61, 29.98], [0.85, 2.88, 29.18], [4.65, 6.83, 28.75], [-1.69, 5.12, 28.29], [-0.82, 3.34, 28.29], [-1.76, 1.84, 27.38]], "relaxed_positions_A": [[-1.95, 9.39, 6.62], [-3.91, 4.95, 7.08], [-1.95, 8.39, 8.25], [3.94, 2.86, 8.07], [-1.96, 6.78, 9.23], [-1.97, 9.64, 9.53], [3.97, 3.03, 10.95], [-1.88, 5.71, 10.73], [-3.94, 5.51, 10.87], [5.89, 4.17, 12.19], [-1.96, 6.95, 12.19], [-3.93, 5.56, 13.58], [-1.96, 8.34, 13.58], [-3.93, 8.34, 13.58], [-1.96, 6.95, 14.97], [-1.96, 9.73, 14.97], [-3.93, 8.34, 16.36], [-1.96, 5.56, 16.36], [-3.93, 5.56, 16.36], [-1.96, 9.73, 17.75], [-1.96, 6.95, 17.75], [-3.93, 5.56, 19.14], [-1.96, 8.34, 19.14], [-3.93, 8.34, 19.14], [-1.94, 6.93, 20.56], [-1.97, 9.69, 20.53], [3.83, 2.9, 21.9], [-2.03, 5.6, 21.94], [-3.92, 5.49, 21.91], [-1.91, 9.61, 23.3], [-1.96, 6.76, 23.47], [-4.13, 5.51, 25.02], [-2.02, 8.35, 24.52], [-3.93, 8.23, 24.53], [-2.1, 9.12, 26.34], [1.98, 3.83, 6.62], [0.02, 10.51, 7.08], [1.98, 2.84, 8.25], [0.01, 2.86, 8.07], [-5.89, 6.78, 9.23], [1.96, 4.08, 9.53], [0.04, 3.03, 10.95], [-5.81, 5.71, 10.73], [-0.01, 11.07, 10.87], [1.96, 4.17, 12.19], [1.96, 1.39, 12.19], [0.0, 0.0, 13.58], [1.96, 2.78, 13.58], [0.0, 2.78, 13.58], [1.96, 1.39, 14.97], [1.96, 4.17, 14.97], [0.0, 2.78, 16.36], [-5.89, 5.56, 16.36], [0.0, 0.0, 16.36], [1.96, 4.17, 17.75], [-5.89, 6.95, 17.75], [0.0, 0.0, 19.14], [1.96, 2.78, 19.14], [0.0, 2.78, 19.14], [-5.88, 6.95, 20.57], [2.03, 4.2, 20.47], [-0.03, 2.87, 21.94], [-5.95, 5.63, 21.93], [0.02, 10.95, 21.82], [1.94, 3.91, 23.08], [-6.05, 6.71, 23.44], [0.0, 0.29, 24.8], [1.96, 2.99, 24.74], [0.02, 2.66, 24.85], [1.95, 4.47, 25.65], [1.98, 9.39, 6.62], [0.02, 4.95, 7.08], [1.98, 8.39, 8.25], [0.01, 8.41, 8.07], [1.97, 6.78, 9.23], [1.96, 9.64, 9.53], [0.04, 8.59, 10.95], [2.05, 5.71, 10.73], [-0.01, 5.51, 10.87], [-5.89, 4.17, 12.19], [1.96, 6.95, 12.19], [0.0, 5.56, 13.58], [1.96, 8.34, 13.58], [0.0, 8.34, 13.58], [1.96, 6.95, 14.97], [1.96, 9.73, 14.97], [0.0, 8.34, 16.36], [1.96, 5.56, 16.36], [0.0, 5.56, 16.36], [1.96, 9.73, 17.75], [1.96, 6.95, 17.75], [0.0, 5.56, 19.14], [1.96, 8.34, 19.14], [0.0, 8.34, 19.14], [1.99, 6.94, 20.6], [1.99, 9.69, 20.5], [-0.06, 8.48, 21.78], [1.87, 5.56, 21.92], [0.02, 5.48, 21.88], [1.98, 9.56, 23.23], [1.96, 6.64, 23.6], [-0.05, 5.61, 25.06], [1.86, 8.32, 24.51], [0.01, 8.25, 24.65], [2.31, 9.12, 26.2], [-1.95, 3.83, 6.62], [3.95, 4.95, 7.08], [-1.95, 2.84, 8.25], [-3.92, 2.86, 8.07], [5.9, 6.78, 9.23], [-1.97, 4.08, 9.53], [-3.88, 3.03, 10.95], [5.98, 5.71, 10.73], [3.92, 5.51, 10.87], [-1.96, 4.17, 12.19], [5.89, 6.95, 12.19], [3.93, 5.56, 13.58], [-1.96, 2.78, 13.58], [3.93, 8.34, 13.58], [-1.96, 1.39, 14.97], [-1.96, 4.17, 14.97], [3.93, 8.34, 16.36], [5.89, 5.56, 16.36], [3.93, 5.56, 16.36], [-1.96, 4.17, 17.75], [5.89, 6.95, 17.75], [3.93, 5.56, 19.14], [-1.96, 2.78, 19.14], [3.93, 8.34, 19.14], [5.88, 6.94, 20.58], [-1.97, 4.19, 20.44], [-3.93, 2.91, 21.85], [5.86, 5.63, 21.93], [3.97, 5.49, 22.04], [-1.91, 3.93, 23.04], [6.12, 6.72, 23.44], [3.9, 5.64, 24.76], [-2.05, 2.97, 24.64], [4.0, 8.07, 24.51], [-2.16, 4.45, 25.57], [1.94, 3.93, 44.29], [-2.55, 8.34, 44.56], [1.76, 1.5, 43.5], [3.4, 4.96, 42.96], [-3.17, 8.85, 42.66], [-4.29, 7.17, 42.02], [2.02, 5.46, 41.46], [-1.9, 9.42, 41.09], [2.01, 2.04, 40.3], [0.48, 0.34, 39.73], [4.64, 4.19, 39.15], [3.33, 2.36, 38.37], [-3.22, 6.33, 38.0], [6.19, 4.62, 37.42], [2.02, 2.92, 36.84], [0.71, 1.33, 36.48], [4.63, 5.06, 35.69], [3.1, 3.34, 35.11], [-3.22, 7.19, 34.53], [5.95, 5.36, 33.74], [2.02, 3.77, 33.37], [0.95, 2.06, 32.79], [-5.84, 5.9, 32.2], [3.35, 4.35, 31.84], [-3.31, 8.03, 31.09], [-4.83, 6.33, 30.43], [2.24, 4.71, 29.77], [-1.9, 8.3, 29.21], [-5.99, 6.63, 28.64], [3.79, 5.13, 27.97], [-2.58, 9.24, 27.55], [-4.81, 7.28, 27.13], [-0.68, 9.48, 44.29], [2.69, 8.34, 44.56], [-0.86, 7.06, 43.5], [0.78, 10.51, 42.96], [2.07, 8.85, 42.66], [0.95, 7.17, 42.02], [7.26, 5.46, 41.46], [-4.51, 3.86, 41.09], [-0.61, 7.6, 40.3], [-2.14, 5.9, 39.73], [-5.84, 4.19, 39.15], [0.71, 7.92, 38.37], [2.02, 6.33, 38.0], [-4.29, 4.62, 37.42], [-0.6, 8.47, 36.84], [-1.91, 6.88, 36.48], [-5.85, 5.06, 35.69], [0.48, 8.9, 35.11], [2.02, 7.19, 34.53], [-4.53, 5.36, 33.74], [-0.6, 9.33, 33.37], [-1.67, 7.62, 32.79], [-0.58, 5.91, 32.24], [0.72, 9.87, 31.85], [2.05, 8.07, 31.03], [0.54, 6.3, 30.58], [-0.65, 10.18, 29.96], [3.33, 8.41, 29.06], [-0.56, 6.73, 28.91], [0.73, 10.59, 28.11], [1.89, 8.91, 27.49], [0.8, 7.09, 27.48], [-3.3, 3.93, 44.29], [0.07, 2.78, 44.56], [4.38, 7.06, 43.5], [-1.84, 4.96, 42.96], [-0.55, 3.29, 42.66], [-1.67, 1.62, 42.02], [-3.22, 5.46, 41.46], [0.72, 3.86, 41.09], [4.63, 7.6, 40.3], [3.1, 5.9, 39.73], [-0.6, 4.19, 39.15], [-1.91, 2.36, 38.37], [-0.6, 0.77, 38.0], [0.95, 4.62, 37.42], [-3.22, 2.92, 36.84], [3.33, 6.88, 36.48], [-0.61, 5.06, 35.69], [-2.14, 3.34, 35.11], [-0.6, 1.63, 34.53], [0.71, 5.36, 33.74], [-3.22, 3.77, 33.37], [3.57, 7.62, 32.79], [4.66, 5.94, 32.22], [-1.91, 4.34, 31.85], [-0.58, 2.54, 31.03], [5.73, 6.38, 30.49], [-3.28, 4.63, 29.93], [0.85, 2.89, 29.17], [4.65, 6.84, 28.73], [-1.68, 5.13, 28.24], [-0.81, 3.35, 28.28], [-1.76, 1.85, 27.36]], "largest_force_eV_per_A": 0.011}, "notes_on_the_results": {"warnings": ["PbTiO₃'s bare levels, and so the dipole, are those of its partly filled plane, and may be far from a real surface's. So may the line-up, where the crystals hardly bond.", "In r²SCAN's narrower gaps the two crystals' bands overlap, so charge that passes between them may make the offsets too small.", "The crystals have begun to react or mix, and the values include that. These atoms have lost at least half of their shortest bonds to their own crystal, and are bonded to the other: 1 Se of CuBSe₂ (from B to Pb).", "Alone, the slab of PbTiO₃ has rearranged, moving an atom of O by 3.0 Å. Its bare levels are that slab's, and the work is measured against it.", "The method joins the film to the table's slab again only where under 0.5 J/m² of work is left, so this joined cell is the search's own, and may not be the lowest. A lower one would have a higher work, and could have another line-up and dipole.", "The comparison with measurements had each search's own bare slabs and joined cell, so it doesn't test a work that is found this way.", "The comparison with measurements had no search of the whole zone, and took every spin–orbit shift from r²SCAN, so it doesn't test how the edges of PbTiO₃ are found here."], "why_null": "Values of work_of_separation_J_per_m2 that aren't known to be sound are left out."}, "run_times": ["structure search with the learned potential PET-MAD and D3 (236 atoms): 859 s on 16 vCPUs (AMD EPYC).", "r²SCAN+rVV10 potentials and edges of a bulk crystal in our DFT code, 2 runs (5 to 8 atoms): 7 to 9 s each on 16 vCPUs (AMD EPYC).", "HSE06 band edges of a bulk crystal in our DFT code, 2 runs (5 to 8 atoms): 5 to 15 s each on 16 vCPUs (AMD EPYC).", "r²SCAN+rVV10 relaxation of a slab in our DFT code, 5 runs (96 to 236 atoms): 105 to 2,378 s each on 16 vCPUs (Intel Xeon).", "r²SCAN+rVV10 single point of a slab in our DFT code, 2 runs (236 atoms): 472 to 926 s each on 60 vCPUs (Intel Xeon).", "r²SCAN+rVV10 single point of a slab in our DFT code, 3 runs (96 to 140 atoms): 236 to 314 s each on 16 vCPUs (Intel Xeon).", "r²SCAN+rVV10 single point of the table's slab in our DFT code (140 atoms): 245 s on 16 vCPUs (AMD EPYC).", "HSE06 band edges of PbTiO₃, at listed points and over the zone, in our DFT code (5 atoms): 7 s on 16 vCPUs (AMD EPYC).", "HSE06 band edges of PbTiO₃ over the zone, without and with spin–orbit coupling, each started from r²SCAN, in our DFT code (5 atoms): 71 s on 16 vCPUs (Intel Xeon).", "HSE06 band edges of CuBSe₂, at listed points and over the zone, in our DFT code (8 atoms): 20 s on 16 vCPUs (Intel Xeon)."]}